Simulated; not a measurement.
{"film": "TiSi2", "space_group": "Fddd (70)", "method": "Exact exchange with the random phase approximation (RPA) on PBEsol's orbitals, in our DFT code, on rev-vdW-DF2's structures, with a screening cutoff of 400 eV whose convergence wasn't tested. Fermi–Dirac smearing of 0.1 eV is roughly taken out by the mean of the energy and the free energy, which wasn't tested against narrower widths. The RPA's values haven't been checked against measurements. The functionals beside it: Plane-wave PAW DFT in our DFT code, with no Hubbard U or spin–orbit coupling. rev-vdW-DF2 made the structures, and the other functionals are single points on those. Each energy had a search for lower electronic states, and is extrapolated to no smearing. optB88-vdW is close kin to rev-vdW-DF2, so their agreement shows little, and RPBE has no dispersion, which leaves layered and molecular crystals strained or unbound. VASP repeats three of the functionals on the same structures and meshes, at 600 eV, with its GW datasets for the transition metals, as the lower of runs with and without spin.", "static_energy_of_formation_from_the_solid_elements_in_eV_an_atom": {"by_mesh": [{"k_meshes": {"TiSi2": "6×6×6", "Ti": "8×8×5", "Si": "7×7×7"}, "RPA": -0.503}, {"k_meshes": {"TiSi2": "7×7×7", "Ti": "11×11×6", "Si": "9×9×9"}, "RPA": -0.503}, {"k_meshes": {"TiSi2": "9×9×9", "Ti": "13×13×7", "Si": "11×11×11"}, "RPA": -0.503}], "functionals": {"rev-vdW-DF2": -0.537, "r²SCAN+rVV10": -0.559, "optB88-vdW": -0.433, "RPBE": -0.521}, "functionals_in_VASP": {"rev-vdW-DF2": -0.554, "r²SCAN+rVV10": -0.553, "optB88-vdW": -0.442}}, "VASP's_as_a_percentage_of_dft's": {"rev-vdW-DF2": 103.2, "r²SCAN+rVV10": 98.9, "optB88-vdW": 102.1}, "functionals_as_percentages_of_the_RPA_on_its_finest_mesh": {"rev-vdW-DF2": 107, "r²SCAN+rVV10": 111, "optB88-vdW": 86, "RPBE": 104}, "structure_in_rev-vdW-DF2": {"cell": {"a_Å": 5.943, "b_Å": 4.9, "c_Å": 4.781, "alpha": 75.735, "beta": 53.037, "gamma": 51.228}, "fractional_positions": "Ti 0.5000 0.5000 0.5000; Ti 0.7500 0.7500 0.7500; Si 0.8362 0.1638 0.8362; Si 0.1638 0.8362 0.1638; Si 0.0862 0.4138 0.0862; Si 0.4138 0.0862 0.4138"}, "run_times": ["the RPA on PBEsol's orbitals, in our DFT code, 3 runs (6 atoms): 12 to 18 s each on one H200.", "the RPA on PBEsol's orbitals, in our DFT code, 6 runs (2 atoms): 8 to 11 s each on one H100."]}